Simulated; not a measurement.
{"formula": "Ag2PdF4", "space_group": "P2_1/c", "property": "magnetic ground state among collinear orders", "method": {"name": "r²SCAN", "program": "dft", "known_error": "On insulators without a U in our tests, it told rightly whether a magnet has a net moment or is an antiferromagnet in 124 of 135, missed measured ordered moments by 0.4 μB on average, and gave an order to 9 of 22 that really have none. Its competing phases and elements may have used any of our builds. Put on one zero, their energies agreed within 0.13 meV per atom in nine of ten, but about one magnetic run in fifty ended in another state."}, "notes": ["r²SCAN puts Cu's and Ag's filled d levels too high, so such a compound's gap is typically 1 to 2 eV too narrow, and can close."], "caution": "Some of these results are doubtful; see the notes after them.", "values": {"magnetic_order": "none", "kind_of_order_is_decided_in_this_method": true, "net_moment_μB_per_formula_unit": 0.0}, "structure": {"cell": {"a": 3.824, "b": 8.827, "c": 5.962, "beta": 95.3}, "sites": [["Ag", "4e", 0.3219, 0.1667, 0.6586], ["Pd", "2a", 0, 0, 0], ["F", "4e", 0.2007, 0.706, 0.5221], ["F", "4e", 0.2775, 0.0505, 0.2858]], "relaxed_in": "r²SCAN", "starting_structure": "a guess, made by putting other elements into another crystal's structure, and relaxing or resizing it with learned potentials"}, "ground_state": {"method": "r²SCAN", "program": "dft", "energy_above_hull_meV_per_atom": 0}, "notes_on_the_results": {"notes": ["The crystal's relaxation began in space group P-1 with 14 atoms in the primitive cell, and ended within 0.03 Å of the higher symmetry of space group P2_1/c.", "Learned potentials relaxed some other structures of this formula and put them higher, and DFT didn't calculate them, so one may still be lower.", "No moments survive from a start with parallel spins."]}}